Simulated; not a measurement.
{"series": "Defects between the sites in zinc-blende GaAs, at the charge +1", "what_changes": "the guest", "about": "These values are gathered from the members' own records, and the series may have further members that aren't given here. A pair of members is compared in the methods that have both. The methods disagree on it if two put it in opposite orders, each by more than any stated margin, and it's otherwise too close to tell if one is within that margin. Signs are counted likewise. A percentage is null where the mean size is within the margin. Agreement between methods doesn't show that they're right.", "quantities": [{"quantity": "the relaxation volume with the Fermi level tied to the conduction band's edge, in Å³", "methods_and_checks": ["Plane-wave PAW DFT, from supercells' stresses, with each method on its own lattice. Against measurements, and as a share of their mean size, HSE06 missed the volumes of 12 dopants in Si, Ge, GaAs and diamond by 20% on average, the pressure shifts of 16 levels in Si, Ge, GaAs and InP by 19%, and the traceless dipoles of 6 defects in Si and diamond by 26%, with every clear sign right. Most of those levels' shifts are largely the band's own. No other host was checked, and so no oxide or nitride."], "members": [{"member": "an interstitial Ag", "HSE06": 36.5, "DD-r²SCAN": 36.1, "r²SCAN": 36.0}, {"member": "an interstitial As", "HSE06": 49.0, "DD-r²SCAN": 48.9, "r²SCAN": 49.0}, {"member": "an interstitial Au", "HSE06": 41.5, "DD-r²SCAN": 41.0, "r²SCAN": 41.1}, {"member": "an interstitial C", "HSE06": 33.7, "DD-r²SCAN": 33.3, "r²SCAN": 33.2}, {"member": "an interstitial Co", "HSE06": 25.8, "DD-r²SCAN": 25.1, "r²SCAN": 24.4}, {"member": "an interstitial Cu", "HSE06": 28.7, "DD-r²SCAN": 27.8, "r²SCAN": 27.5}, {"member": "an interstitial Fe", "HSE06": 27.7, "DD-r²SCAN": 27.1, "r²SCAN": 26.5}, {"member": "an interstitial Ga", "HSE06": 39.8, "DD-r²SCAN": 38.9, "r²SCAN": 38.7}, {"member": "an interstitial H", "HSE06": 32.0, "DD-r²SCAN": 31.1, "r²SCAN": 30.8}, {"member": "an interstitial Ir", "HSE06": 38.1, "DD-r²SCAN": 37.9, "r²SCAN": 37.9}, {"member": "an interstitial Li", "HSE06": 27.9, "DD-r²SCAN": 27.5, "r²SCAN": 27.3}, {"member": "an interstitial Mo", "HSE06": 27.3, "DD-r²SCAN": 28.0, "r²SCAN": 27.9}, {"member": "an interstitial N", "HSE06": 31.2, "DD-r²SCAN": 30.6, "r²SCAN": 30.4}, {"member": "an interstitial Ni", "HSE06": 26.2, "DD-r²SCAN": 25.2, "r²SCAN": 24.4}, {"member": "an interstitial Pt", "HSE06": 39.3, "DD-r²SCAN": 38.9, "r²SCAN": 38.7}, {"member": "an interstitial Rh", "HSE06": 28.7, "DD-r²SCAN": 28.7, "r²SCAN": 28.3}, {"member": "an interstitial Ru", "HSE06": 25.4, "DD-r²SCAN": 25.8, "r²SCAN": 25.6}, {"member": "an interstitial Ta", "HSE06": 32.6, "DD-r²SCAN": 32.8, "r²SCAN": 32.7}, {"member": "an interstitial Ti", "HSE06": 31.3, "DD-r²SCAN": 31.5, "r²SCAN": 31.3}, {"member": "an interstitial W", "HSE06": 27.2, "DD-r²SCAN": 27.8, "r²SCAN": 27.7}], "agreement": {"margin": 0.7, "all methods": {"on_each_member's_sign": {"agree": 20, "disagree": 0}, "on_each_pair's_order": {"agree": 168, "disagree": 1, "too_close_to_tell": 21}}, "DD-r²SCAN against HSE06": {"on_each_member's_sign": {"agree": 20, "disagree": 0}, "on_each_pair's_order": {"agree": 169, "disagree": 0, "too_close_to_tell": 21}, "mean_difference": -0.295, "mean_absolute_difference_as_percent_of_the_mean_size": 1.6, "mean_absolute_difference_in_changes_between_members_as_percent_of_their_mean_size": 8.3}, "r²SCAN against HSE06": {"on_each_member's_sign": {"agree": 20, "disagree": 0}, "on_each_pair's_order": {"agree": 169, "disagree": 1, "too_close_to_tell": 20}, "mean_difference": -0.525, "mean_absolute_difference_as_percent_of_the_mean_size": 2.0, "mean_absolute_difference_in_changes_between_members_as_percent_of_their_mean_size": 10.8}}}]}